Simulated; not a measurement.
{"material": "Cmcm ScSi(001) on Pnma YAlO₃(001)", "family": "metals on semiconductors and insulators", "design": {"substrate": "YAlO3", "film": "ScSi", "fit": 1}, "method": "One abrupt interface between two stoichiometric slabs in vacuum, at 0 K, with the film strained to the substrate. Indices are on the axes of each space group's standard setting. Each crystal was relaxed beforehand in r²SCAN+rVV10 in VASP. The learned potential PET-MAD ranked its faces and endings, and with D3 chose the arrangement, and but for magnetic metals and some other magnets set the film's thinning and inner displacements and each slab's far face, which DFT holds as they are. r²SCAN+rVV10 in our DFT code (PAW, 480 eV, dipole correction) relaxed up to 6 Å on each side of the interface, and the same atoms of each slab alone, for up to three pairs of endings. The values are those of the pair with the highest work of separation less the cost of its two cuts, which is the potential's less what the bare slabs gain in DFT. Band edges are those of the unstrained bulk crystals in HSE06, plus any spin–orbit shift from r²SCAN in VASP, lined up by the atoms' potentials in each slab's middle, and followed to the interface along any field there.", "check_against_measurements": {"summary": "The barriers were compared with published measurements on 249 pairs, whatever face was measured and with a pair's two barriers related by its measured gap, and were 0.45 eV off for electrons and 0.53 for holes (root mean square), with the largest misses on wide gaps. Their differences between two substrates under one metal beat predicting none, though for electrons only narrowly without the gaps of over 5 eV, but those between two metals on one substrate didn't: they were 0.44 eV off against 0.38, though 70% of those measured at 0.2 eV or more had the right sign. The works were compared with those of 62 pairs, mostly from liquid drops on ceramics or glass and then raised by 28% (the median by which the solid metals' calculated surface energies exceed their liquids' measured surface tensions), and were 0.76 J/m² too high on average, most of all on nitrides, SiC and diamond, and their differences were worse than predicting none (1.04 against 0.54 J/m²). The dipole is unchecked. Where two metals' barriers were calculated to differ by 0.65 eV or more, the measured difference was typically a third of that, so a ranking of metals is the calculation's, and may not hold in real contacts. The 25 electron barriers that were calculated at 0.6 eV or less, with 1.5 eV or more for holes, were 0.5 eV too low on average. About a fifth of the library was added after this comparison: most of its magnets, ordered alloys and semimetals, every crystal of over 24 atoms, and those with Pr, Nd or a noble gas. Eleven electron barriers with those metals, seven of them Cr's, were then 0.77 eV off, or 0.43 without Cr on BN, which was 2.2 eV too low. Three more were stopped unfinished.", "properties": {"electron barrier": {"bar": "missed, with an error in a change of substrate of 0.63 eV, against a bar of 0.40 and 1.31 for predicting no change", "least_change_taken_as_resolved": "0.65 eV"}, "hole barrier": {"bar": "missed, with an error in a change of substrate of 0.80 eV, against a bar of 0.40 and 1.71 for predicting no change", "least_change_taken_as_resolved": "0.8 eV"}}, "failed": {"a barrier's change between two metals on one substrate": "an error of 0.44 eV, against a bar of 0.40 and 0.38 for predicting no change", "work of separation": "an error in a change of 1.04 J/m², against a bar of 0.45 and 0.54 for predicting no change"}}, "known_limit": "Against measurements of liquid metals on crystals with a gap, this method's works of separation did worse than predicting no change. They are those of ideal, clean faces, and can be many times the measured ones, above all on diamond, SiC and nitrides.", "warnings": ["Nothing tests whether the two crystals would react, or whether this interface could be grown. Other faces, endings or oxygen contents can give very different values."], "caution": "Some of these results are doubtful; see the notes after them.", "substrate": {"formula": "YAlO3", "space_group": "Pnma", "lattice_lengths_A": [5.308, 7.359, 5.168], "face": "(001)", "cells_in_the_ending": 1, "outer_planes_before_relaxing": "O₂, O at 0.6 Å, Y₂Al₂ at 1.1 Å, O at 1.5 Å", "hse06_gap_eV": 7.36, "r2scan_rvv10_gap_without_spin_orbit_coupling_eV": 6.24, "spin_orbit_coupling_included": true, "bare_ionisation_energy_eV": 7.67, "bare_electron_affinity_eV": 0.32}, "film": {"formula": "ScSi", "space_group": "Cmcm", "lattice_lengths_A": [3.986, 9.885, 3.663], "face": "(001)", "cells_in_the_ending": 1, "outer_planes_before_relaxing": "ScSi, ScSi at 1.8 Å", "note": "The lattice lengths are the unstrained crystal's, and the bare levels the strained film's.", "bare_work_function_eV": 3.68}, "fit": "4 cells of ScSi(001) on 2 of YAlO₃(001), with [1-10] along [100], in 78.1 Å² and 196 atoms; the film is strained by +1.7% and −2.5% in the plane and +0.9% along its normal", "values": {"electron_barrier_eV": 2.86, "hole_barrier_eV": 4.49, "work_of_separation_J_per_m2": 1.6, "shortest_distance_across_A": 1.97, "interface_dipole_eV": 0.5}, "standard_errors": {}, "definitions": {"electron_barrier_eV": "The substrate's conduction edge less the Fermi level.", "hole_barrier_eV": "The Fermi level less the substrate's valence edge.", "work_of_separation_J_per_m2": "The energy to part the interface into two relaxed slabs, with the film still strained.", "shortest_distance_across_A": "The shortest distance between an atom of the substrate and one of the film.", "interface_dipole_eV": "How far joining raises the film's levels against the substrate's, from where a common vacuum level puts them."}, "search": ["the learned potential PET-MAD, with D3's dispersion, relaxed 48 placings of 2 pairs of endings, and has a work of separation of 1.72 J/m² for this one", "YAlO₃ ends, before relaxing and in one cell of its face, in O₂, O at 0.6 Å, Y₂Al₂ at 1.1 Å, O at 1.5 Å", "ScSi ends, before relaxing and in one cell of its face, in ScSi, ScSi at 1.8 Å"], "other_endings": ["in the same DFT with YAlO₃ ending in O, O at 0.5 Å, O at 1.1 Å, Y₂Al₂ at 1.5 Å, which ranks 0.10 J/m² behind: electron barrier 2.95 eV, hole barrier 4.41 eV, dipole +0.14 eV and work of separation 1.64 J/m² (its joined cell's furthest atom, of O, moved 2.73 Å; less sure, for a rearranged joined cell and a rearranged bare slab)"], "bonding": "shortest distance across 1.97 Å (Si–O, the film's atom first); contacts within 1.17 times their covalent radii and 0.7 Å of both atoms' shortest: Si–O 1.3 per nm² at 1.97 Å, Sc–O 6.4 per nm² at 1.99–2.27 Å, Sc–Al 1.3 per nm² at 2.86 Å, Si–Y 2.6 per nm² at 3.19–3.21 Å", "structure": {"cell_A": [[5.308, 0.0, 0.0], [0.0, 14.717, 0.0], [0.0, 0.0, 44.8]], "symbols": "O O O Y Al Al Y O O O O O O Y Al Al Y O O O O O O Y Al Al Y O O O O O O Y Al Al Y O O O O O O Y Al Al Y O O O O O O Y Al Al Y O O O O O O Y Al Al Y O O O O O O Y Al Al Y O O O O O O Y Al Al Y O O O O O O Y Al Al Y O O O O O O Y Al Al Y O O O O O O Y Al Al Y O O O O O O Y Al Al Y O O O O O O Y Al Al Y O O O Sc Si Sc Si Sc Si Sc Si Sc Si Sc Si Sc Si Sc Si Sc Si Sc Si Sc Si Sc Si Sc Si Sc Si Sc Si Sc Si Sc Si Sc Si Sc Si Sc Si Sc Si Sc Si Sc Si Sc Si Sc Si Sc Si Sc Si Sc Si", "substrate_atoms": 140, "positions_from_the_learned_potential_A": [[1.72, 3.55, 7.28], [1.72, 0.13, 7.28], [0.02, 5.52, 7.82], [2.77, 1.84, 8.11], [0.16, 14.67, 8.24], [0.16, 3.72, 8.24], [2.43, 5.52, 8.08], [5.1, 1.84, 8.31], [3.79, 3.95, 9.2], [3.79, 7.08, 9.21], [1.08, 3.96, 9.79], [1.08, 7.08, 9.79], [2.51, 1.84, 10.33], [5.02, 5.52, 10.67], [2.66, 0.0, 10.76], [2.66, 3.68, 10.76], [0.25, 1.84, 10.81], [2.79, 5.52, 11.18], [4.21, 3.34, 11.83], [4.21, 0.34, 11.83], [1.57, 3.35, 12.3], [1.57, 0.33, 12.3], [0.11, 5.52, 12.92], [2.93, 1.84, 13.28], [0.0, 0.0, 13.34], [0.0, 3.68, 13.34], [2.38, 5.52, 13.41], [5.2, 1.84, 13.77], [3.75, 4.0, 14.41], [3.75, 7.04, 14.41], [1.1, 4.0, 14.86], [1.1, 7.04, 14.86], [2.54, 1.84, 15.5], [5.03, 5.52, 15.87], [2.65, 0.0, 15.93], [2.65, 3.68, 15.93], [0.28, 1.84, 15.99], [2.77, 5.52, 16.36], [4.21, 3.36, 16.99], [4.21, 0.32, 16.99], [1.56, 3.36, 17.45], [1.56, 0.32, 17.45], [0.11, 5.52, 18.08], [2.93, 1.84, 18.45], [0.0, 0.0, 18.51], [0.0, 3.68, 18.51], [2.38, 5.52, 18.57], [5.2, 1.84, 18.94], [3.83, 3.97, 19.72], [3.74, 7.03, 19.59], [1.14, 4.03, 19.98], [1.08, 7.04, 20.07], [2.55, 1.83, 20.67], [5.07, 5.51, 21.09], [2.66, 0.04, 21.12], [2.59, 3.64, 21.15], [0.16, 1.87, 21.12], [2.75, 5.47, 21.53], [3.95, 3.27, 22.6], [4.28, 0.27, 22.13], [1.27, 3.3, 22.42], [1.66, 0.28, 22.72], [5.14, 5.51, 23.43], [2.61, 1.96, 24.01], [0.0, 0.01, 23.57], [0.09, 3.65, 23.8], [2.67, 5.68, 23.73], [0.25, 1.69, 24.3], [1.69, 3.97, 24.73], [3.57, 7.43, 24.7], [1.72, 10.91, 7.28], [1.72, 7.49, 7.28], [0.02, 12.88, 7.82], [2.77, 9.2, 8.11], [0.16, 7.31, 8.24], [0.16, 11.08, 8.24], [2.43, 12.88, 8.08], [5.1, 9.2, 8.31], [3.79, 11.31, 9.2], [3.79, 14.44, 9.21], [1.08, 11.32, 9.79], [1.08, 14.44, 9.79], [2.51, 9.2, 10.33], [5.02, 12.88, 10.67], [2.66, 7.36, 10.76], [2.66, 11.04, 10.76], [0.25, 9.2, 10.81], [2.79, 12.88, 11.18], [4.21, 10.7, 11.83], [4.21, 7.7, 11.83], [1.57, 10.71, 12.3], [1.57, 7.69, 12.3], [0.11, 12.88, 12.92], [2.93, 9.2, 13.28], [0.0, 7.36, 13.34], [0.0, 11.04, 13.34], [2.38, 12.88, 13.41], [5.2, 9.2, 13.77], [3.75, 11.36, 14.41], [3.75, 14.4, 14.41], [1.1, 11.36, 14.86], [1.1, 14.4, 14.86], [2.54, 9.2, 15.5], [5.03, 12.88, 15.87], [2.65, 7.36, 15.93], [2.65, 11.04, 15.93], [0.28, 9.2, 15.99], [2.77, 12.88, 16.36], [4.21, 10.72, 16.99], [4.21, 7.68, 16.99], [1.56, 10.72, 17.45], [1.56, 7.68, 17.45], [0.11, 12.88, 18.08], [2.93, 9.2, 18.45], [0.0, 7.36, 18.51], [0.0, 11.04, 18.51], [2.38, 12.88, 18.57], [5.2, 9.2, 18.94], [3.73, 11.35, 19.55], [3.76, 14.4, 19.58], [1.1, 11.36, 20.03], [1.09, 14.43, 20.06], [2.51, 9.19, 20.76], [5.03, 12.89, 20.99], [2.65, 7.33, 21.11], [2.66, 11.07, 21.07], [0.25, 9.16, 21.19], [2.79, 12.91, 21.49], [4.26, 10.82, 22.03], [4.2, 7.59, 22.12], [1.62, 10.86, 22.66], [1.56, 7.53, 22.72], [0.23, 12.91, 23.33], [2.93, 9.32, 23.64], [5.25, 7.41, 23.74], [0.01, 11.04, 23.55], [2.5, 12.91, 23.7], [5.24, 9.24, 23.79], [3.85, 11.35, 24.55], [3.83, 14.56, 24.83], [0.1, 0.68, 37.41], [2.89, 14.26, 37.52], [2.82, 1.67, 35.64], [0.22, 2.73, 35.61], [0.15, 0.66, 33.77], [2.73, 14.33, 33.77], [2.8, 1.67, 31.94], [0.22, 2.73, 31.94], [0.14, 0.64, 30.08], [2.72, 14.32, 30.04], [2.78, 1.71, 28.23], [0.17, 2.73, 28.28], [0.01, 0.87, 26.32], [2.61, 14.45, 26.31], [1.43, 4.36, 37.41], [4.22, 3.22, 37.52], [4.15, 5.35, 35.64], [1.55, 6.41, 35.61], [1.48, 4.34, 33.77], [4.06, 3.29, 33.77], [4.12, 5.35, 31.94], [1.54, 6.41, 31.94], [1.46, 4.32, 30.16], [4.03, 3.29, 30.13], [4.18, 5.39, 28.34], [1.62, 6.4, 28.41], [1.48, 4.35, 26.67], [4.11, 3.44, 26.42], [2.76, 8.04, 37.41], [0.24, 6.9, 37.52], [0.17, 9.03, 35.64], [2.87, 10.08, 35.61], [2.8, 8.02, 33.77], [0.08, 6.97, 33.77], [0.14, 9.03, 31.94], [2.87, 10.09, 31.94], [2.83, 8.04, 30.18], [0.08, 6.98, 30.16], [0.17, 8.99, 28.32], [2.86, 10.04, 28.3], [2.93, 7.88, 26.59], [0.37, 6.89, 26.5], [4.09, 11.72, 37.41], [1.57, 10.58, 37.52], [1.5, 12.71, 35.64], [4.2, 13.76, 35.61], [4.13, 11.7, 33.77], [1.4, 10.65, 33.77], [1.47, 12.71, 31.94], [4.2, 13.77, 31.94], [4.13, 11.73, 30.09], [1.4, 10.67, 30.11], [1.49, 12.66, 28.15], [4.19, 13.79, 28.15], [4.13, 11.56, 26.52], [1.51, 10.42, 26.35]], "relaxed_positions_A": [[1.72, 3.55, 7.28], [1.72, 0.13, 7.28], [0.02, 5.52, 7.82], [2.77, 1.84, 8.11], [0.16, 14.67, 8.24], [0.16, 3.72, 8.24], [2.43, 5.52, 8.08], [5.1, 1.84, 8.31], [3.79, 3.95, 9.2], [3.79, 7.08, 9.21], [1.08, 3.96, 9.79], [1.08, 7.08, 9.79], [2.51, 1.84, 10.33], [5.02, 5.52, 10.67], [2.66, 0.0, 10.76], [2.66, 3.68, 10.76], [0.25, 1.84, 10.81], [2.79, 5.52, 11.18], [4.21, 3.34, 11.83], [4.21, 0.34, 11.83], [1.57, 3.35, 12.3], [1.57, 0.33, 12.3], [0.11, 5.52, 12.92], [2.93, 1.84, 13.28], [0.0, 0.0, 13.34], [0.0, 3.68, 13.34], [2.38, 5.52, 13.41], [5.2, 1.84, 13.77], [3.75, 4.0, 14.41], [3.75, 7.04, 14.41], [1.1, 4.0, 14.86], [1.1, 7.04, 14.86], [2.54, 1.84, 15.5], [5.03, 5.52, 15.87], [2.65, 0.0, 15.93], [2.65, 3.68, 15.93], [0.28, 1.84, 15.99], [2.77, 5.52, 16.36], [4.21, 3.36, 16.99], [4.21, 0.32, 16.99], [1.56, 3.36, 17.45], [1.56, 0.32, 17.45], [0.11, 5.52, 18.08], [2.93, 1.84, 18.45], [0.0, 0.0, 18.51], [0.0, 3.68, 18.51], [2.38, 5.52, 18.57], [5.2, 1.84, 18.94], [3.82, 3.97, 19.69], [3.73, 7.04, 19.56], [1.14, 4.03, 19.96], [1.08, 7.03, 20.06], [2.56, 1.83, 20.65], [5.08, 5.5, 21.1], [2.66, 0.03, 21.11], [2.6, 3.64, 21.14], [0.17, 1.86, 21.13], [2.75, 5.48, 21.52], [3.95, 3.27, 22.56], [4.27, 0.26, 22.13], [1.28, 3.31, 22.39], [1.65, 0.31, 22.69], [5.13, 5.51, 23.42], [2.6, 1.96, 24.01], [-0.01, 0.01, 23.56], [0.09, 3.63, 23.78], [2.67, 5.67, 23.72], [0.23, 1.72, 24.25], [1.68, 3.96, 24.71], [3.58, 7.42, 24.69], [1.72, 10.91, 7.28], [1.72, 7.49, 7.28], [0.02, 12.88, 7.82], [2.77, 9.2, 8.11], [0.16, 7.31, 8.24], [0.16, 11.08, 8.24], [2.43, 12.88, 8.08], [5.1, 9.2, 8.31], [3.79, 11.31, 9.2], [3.79, 14.44, 9.21], [1.08, 11.32, 9.79], [1.08, 14.44, 9.79], [2.51, 9.2, 10.33], [5.02, 12.88, 10.67], [2.66, 7.36, 10.76], [2.66, 11.04, 10.76], [0.25, 9.2, 10.81], [2.79, 12.88, 11.18], [4.21, 10.7, 11.83], [4.21, 7.7, 11.83], [1.57, 10.71, 12.3], [1.57, 7.69, 12.3], [0.11, 12.88, 12.92], [2.93, 9.2, 13.28], [0.0, 7.36, 13.34], [0.0, 11.04, 13.34], [2.38, 12.88, 13.41], [5.2, 9.2, 13.77], [3.75, 11.36, 14.41], [3.75, 14.4, 14.41], [1.1, 11.36, 14.86], [1.1, 14.4, 14.86], [2.54, 9.2, 15.5], [5.03, 12.88, 15.87], [2.65, 7.36, 15.93], [2.65, 11.04, 15.93], [0.28, 9.2, 15.99], [2.77, 12.88, 16.36], [4.21, 10.72, 16.99], [4.21, 7.68, 16.99], [1.56, 10.72, 17.45], [1.56, 7.68, 17.45], [0.11, 12.88, 18.08], [2.93, 9.2, 18.45], [0.0, 7.36, 18.51], [0.0, 11.04, 18.51], [2.38, 12.88, 18.57], [5.2, 9.2, 18.94], [3.73, 11.36, 19.53], [3.76, 14.41, 19.57], [1.11, 11.37, 20.02], [1.1, 14.42, 20.05], [2.52, 9.19, 20.73], [5.03, 12.89, 21.0], [2.66, 7.33, 21.1], [2.66, 11.07, 21.06], [0.26, 9.15, 21.2], [2.78, 12.91, 21.49], [4.26, 10.82, 22.01], [4.21, 7.57, 22.1], [1.62, 10.85, 22.65], [1.56, 7.54, 22.71], [0.25, 12.92, 23.32], [2.92, 9.33, 23.68], [5.22, 7.41, 23.7], [-0.0, 11.05, 23.51], [2.5, 12.94, 23.73], [5.23, 9.24, 23.76], [3.86, 11.36, 24.54], [3.88, 14.55, 24.85], [0.11, 0.68, 37.47], [2.9, 14.26, 37.58], [2.83, 1.66, 35.7], [0.23, 2.72, 35.67], [0.16, 0.66, 33.83], [2.74, 14.32, 33.82], [2.81, 1.67, 32.0], [0.22, 2.73, 32.0], [0.11, 0.64, 30.1], [2.72, 14.32, 30.08], [2.8, 1.71, 28.25], [0.16, 2.73, 28.28], [-0.0, 0.86, 26.29], [2.56, 14.48, 26.32], [1.44, 4.36, 37.47], [4.23, 3.22, 37.58], [4.16, 5.34, 35.7], [1.56, 6.4, 35.67], [1.49, 4.34, 33.83], [4.07, 3.29, 33.82], [4.13, 5.35, 32.0], [1.55, 6.41, 32.0], [1.45, 4.32, 30.18], [4.0, 3.3, 30.17], [4.19, 5.38, 28.37], [1.61, 6.4, 28.41], [1.45, 4.35, 26.65], [4.11, 3.45, 26.42], [2.77, 8.04, 37.47], [0.25, 6.9, 37.58], [0.18, 9.02, 35.7], [2.88, 10.08, 35.67], [2.81, 8.02, 33.83], [0.09, 6.97, 33.82], [0.15, 9.03, 32.0], [2.88, 10.09, 32.0], [2.81, 8.04, 30.21], [0.06, 6.99, 30.2], [0.2, 8.98, 28.35], [2.85, 10.04, 28.3], [2.96, 7.86, 26.59], [0.38, 6.91, 26.5], [4.09, 11.71, 37.47], [1.57, 10.58, 37.58], [1.5, 12.7, 35.7], [4.21, 13.76, 35.67], [4.14, 11.7, 33.83], [1.41, 10.65, 33.82], [1.48, 12.7, 32.0], [4.21, 13.77, 32.0], [4.1, 11.73, 30.1], [1.36, 10.68, 30.15], [1.5, 12.66, 28.16], [4.22, 13.76, 28.15], [4.14, 11.53, 26.51], [1.5, 10.36, 26.35]], "largest_force_eV_per_A": 0.017}, "notes_on_the_results": {"warnings": ["The joined cell has rearranged, moving an atom of O in YAlO₃ by 2.1 Å, and another search could end elsewhere."]}, "run_times": ["structure search with the learned potential PET-MAD and D3 (196 atoms): 438 s on 16 vCPUs (Intel Xeon).", "r²SCAN+rVV10 potentials and edges of a bulk crystal in our DFT code (20 atoms): 11 s on 16 vCPUs (AMD EPYC).", "HSE06 band edges of a bulk crystal in our DFT code (20 atoms): 8 s on 16 vCPUs (AMD EPYC).", "r²SCAN+rVV10 relaxation of a slab in our DFT code, 5 runs (56 to 196 atoms): 63 to 611 s each on 16 vCPUs (AMD EPYC, Intel Xeon).", "r²SCAN+rVV10 single point of a slab in our DFT code, 5 runs (56 to 196 atoms): 23 to 453 s each on 16 vCPUs (AMD EPYC, Intel Xeon)."]}